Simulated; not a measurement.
{"formula": "Fr2HgI2Cl2", "space_group": "P2_1/m", "property": "Bader charges", "method": {"name": "r²SCAN+rVV10, with Bader's analysis of the density", "program": "our DFT code", "known_error": "In our tests on over 100 crystals, our DFT code's and VASP's mean charges of an element differed by 0.01 e in the median, and by about 0.3 e at most, in perchlorates, where our DFT code's match a calculation with all the electrons."}, "notes": ["A Bader charge is not an oxidation state: in a salt it's usually smaller, and in an alloy it also counts how the atoms share the space.", "Our own script averages the atoms' charges, and gives any maximum of the density on a bond between two like atoms of a non-metal or metalloid to those atoms.", "The values leave out spin–orbit coupling.", "The remaining notes are on the crystal's structure and ground state.", "Nearly all the compounds of Fr from which the hull is built are copies of like elements' compounds, so a missing competing phase is likelier than usual.", "The gap of a halide in r²SCAN+rVV10 is typically 25 to 35% too narrow, by our tests.", "With spin–orbit coupling a gap in r²SCAN+rVV10 is usually too narrow, so it needn't be nearer the real one than the gap without."], "values": {"mean_charges_e": {"Fr": 0.86, "Hg": 0.57, "I": -0.44, "Cl": -0.7}, "mean_basin_volumes_Å3": {"Fr": 43.1, "Hg": 25.8, "I": 55.1, "Cl": 34.2}}, "structure": {"cell": {"a": 7.903, "b": 7.722, "c": 10.19, "beta": 109.09}, "sites": [["Fr", "2e", 0.2023, 0.25, 0.0502], ["Fr", "2e", 0.1925, 0.25, 0.5489], ["Hg", "2e", 0.7516, 0.25, 0.6892], ["I", "2e", 0.6117, 0.25, 0.4053], ["I", "2e", 0.6151, 0.25, 0.9036], ["Cl", "4f", 0.0098, 0.5028, 0.2503]], "relaxed_in": "r²SCAN+rVV10", "starting_structure": "a guess, made by putting other elements into another crystal's structure, with its cell estimated from like compounds, by learned potentials and a fit to DFT's volumes"}, "ground_state": {"method": "r²SCAN+rVV10", "program": "our DFT code", "energy_above_hull_meV_per_atom": 0, "magnetic_order": "none"}, "run_times": {"this_property": ["Our DFT code, r²SCAN+rVV10 single point with Bader charges (14 atoms, 72 k-points): 23 s on 16 vCPUs (Intel Xeon)."]}}